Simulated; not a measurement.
{"series": "Thermal ALD from Ti(N(CH3)2)3Cp and Al(N(CH3)2)3 and then H2", "what_changes": "the film or its face", "about": "These values are gathered from the members' own records, and the series may have further members that aren't given here. A pair of members is compared in the methods that have both. The methods disagree on it if two put it in opposite orders, each by more than any stated margin, and it's otherwise too close to tell if one is within that margin. Signs are counted likewise. A percentage is null where the mean size is within the margin. Agreement between methods doesn't show that they're right.", "quantities": [{"quantity": "the lowest temperature at which one dose of the precursor by itself leaves a C atom a nm² in broken ligands, in K", "methods_and_checks": ["Our own mean-field simulations of thermal ALD on one face of the film, every 25 °C from 50 to 650 °C, with rate constants from plane-wave DFT: rev-vdW-DF2's structures and vibrations, and each functional's single points. Doses are 10 Pa of the precursor for 2 s and 100 Pa of each co-reactant for 10 s. optB88-vdW is close kin to rev-vdW-DF2, and RPBE has no dispersion, which can give a molecule a false barrier to landing. The model has only the film's own surface and buries free carbon only where a quantity says so, so it can miss the decomposition that ends a real window. It assumes that by-products never return, so that an uphill cycle can run, that a dose of Si or B limits itself, and that just one layer of a compound film can react in a cycle, and mixes freely. It also assumes that H and a co-reactant's own species don't crowd the precursor's, though in DFT's layers they do. Many windows rest on that, so a note gives rev-vdW-DF2's value with shared crowding where it differs. Each cycle has its own list of steps, whose choice can change a carbon-bearing precursor's growth hundreds of times, and decide whether there is any. A full layer can jam, since a step's products need their whole size in it, which can give a false lack of growth. Growth can be very sensitive to those sizes: making one residue 7% smaller cut one cycle's a hundredfold, and giving fragments that differ only in H their own sizes, in place of one, moved some onsets by over 200 K, in several functionals alike. Growth counts as the film's where it's near its composition, the precursor doesn't go on depositing with its residues, and no one foreign solid stays favoured, with over one atom a nm² of its foreign elements on the face, through all the doses (in unlimited growth, the precursor's) of the last cycle, or of most of the last ones where they swing. One usually is after some dose, so a real film may be impure. Growth doesn't count as self-limited where a longer dose of the precursor, or of a co-reactant with Al or Zn, was found to raise the deposit steeply, to several layers. All four functionals put every checked deposition from a halide, a carbonyl or RuO4 too far uphill, by about half of its enthalpy's mean size, so a lack of growth, or etching, may be false even where they agree. This model missed our pass mark against published processes (70% of each outcome right, and temperatures within 50 K, better than guessing their median and 75% in order). So did an earlier version, whose cases guided its changes. It ran at its own doses, on flat faces, and is fitted to no case, but wasn't built blind to any. Growth counted, self-limited or not, at any temperature that the paper tried, unless one foreign solid stayed favoured. The figures are rev-vdW-DF2's. Its new cases are too few for a pass. Of 6 processes that grew the metal, it grew it in 3, but all of those are just old cases with one more dose. In 6 that grew an oxide or a nitride, it grew no metal, but nothing else either. For 7 precursors, its temperatures of decomposition were a mean 219 K from the published ones (42% of the absolute temperature; +162 K with its sign), or 120 K (23%; +40 K) if their carbon can become graphite, against 85 K for guessing their median. Many of the published ones are only upper bounds, and one is disputed. On the old cases, which are no test of the changes, it grew the metal in 19 of the 24 that did (RPBE in 4, and rev-vdW-DF2 in 2 if every adsorbate crowds every other), and wrongly in 3 of the 11 that didn't. It was off by 78 K (16%; +58 K) in 18 lowest reported temperatures of growth, against 47 K for guessing, and by 267 K (50%; +255 K) in 8 of decomposition, or 126 K (24%; +37 K) with graphite, against 86 K. Temperatures outside 50 to 650 °C count as those ends, and without graphite 9 of the 15 precursors didn't decompose below 650 °C. Most of the processes that grew the metal burn the ligands of Ru, Rh or Ir, and none confirms the model's growth from a chloride, or of a silicide or an aluminide. The model also missed our pass mark on published processes for Co, Cu, Ni, Pt, W and four nitrides, with no silicide or aluminide among them. They were listed beforehand, but the model was then changed after runs on closely related cycles, and a few weren't calculated. In rev-vdW-DF2 it grew the metal in 13 of 15 that did (7 if every adsorbate crowds every other, and 4 in RPBE), though two of those were only a Cu precursor's own decomposition. The count stayed at 13 until more of nitrogen's steps were added, which made it 14, but that came after these results had been seen, so the gain is no test. It grew the metal in just 2 of 12 more that had been set aside as poorer tests. It grew a conducting nitride in 2 of 10 that did, and only from 450 °C. Of 28 that gave an oxide, another nitride or nothing, it wrongly grew the conductor in 11 (4 with that crowding), and nothing in 14. With O₂ or O₃ as the only co-reactant, all 12 processes of Co, Cu, Ni and W really gave oxides, but it gave the metal in 7. It was off by a mean 122 K (23% of the absolute temperature; +89 K with its sign) in 11 lowest reported temperatures of growth, most of all on the nitrides, against 79 K for guessing their median. In 11 temperatures of decomposition, many only bounds and none on Cu or Ni, it was off by 264 K (51%; +264 K), or 135 K (26%; +84 K) with graphite, against 66 K. Those figures count as 650 °C the 2 that didn't grow below that, and the 7 that didn't decompose (1 with graphite)."], "members": [{"member": "Al₃Ti(110)", "note": "None up to 923 K in RPBE. The precursor's carbon has no sink in the model's main runs, so any that stays shuts the face, and limits the growth by assumption. A lack of deposition by the precursor alone, or a window's upper end, is therefore no sign that it's stable. In the other limit, if its carbon can also become graphite with no barrier, which may be too easy, the precursor alone still stops up to 650 °C in rev-vdW-DF2. Other residues, or fragments that don't reach bare C, can still shut the face, so that is no sign of stability either. Near or below the simulated amounts of C* and N*, DFT's layers rebuild the face or react, so their saturation is unsure, and a real face may go on reacting.", "rev-vdW-DF2": 398.0, "r²SCAN+rVV10": 423.0, "optB88-vdW": 423.0}, {"member": "γ-TiAl(110)", "note": "None up to 923 K in RPBE. Perhaps lower in rev-vdW-DF2 and r²SCAN+rVV10. With shared crowding, 348 K. The precursor's carbon has no sink in the model's main runs, so any that stays shuts the face, and limits the growth by assumption. A lack of deposition by the precursor alone, or a window's upper end, is therefore no sign that it's stable. In the other limit, if its carbon can also become graphite with no barrier, which may be too easy, the precursor alone still stops up to 650 °C in rev-vdW-DF2. Other residues, or fragments that don't reach bare C, can still shut the face, so that is no sign of stability either. Near or below the simulated amounts of C* and N*, DFT's layers rebuild the face or react, so their saturation is unsure, and a real face may go on reacting.", "rev-vdW-DF2": 323.0, "r²SCAN+rVV10": 323.0, "optB88-vdW": 348.0}], "agreement": {"margin": 25.0, "all methods": {"on_each_member's_sign": {"agree": 2, "disagree": 0}, "on_each_pair's_order": {"agree": 1, "disagree": 0}}, "r²SCAN+rVV10 against rev-vdW-DF2": {"on_each_member's_sign": {"agree": 2, "disagree": 0}, "on_each_pair's_order": {"agree": 1, "disagree": 0}, "mean_difference": 12.5, "mean_absolute_difference_as_percent_of_the_mean_size": 3.5, "mean_absolute_difference_in_changes_between_members_as_percent_of_their_mean_size": 33.3}, "optB88-vdW against rev-vdW-DF2": {"on_each_member's_sign": {"agree": 2, "disagree": 0}, "on_each_pair's_order": {"agree": 1, "disagree": 0}, "mean_difference": 25.0, "mean_absolute_difference_as_percent_of_the_mean_size": 6.9, "mean_absolute_difference_in_changes_between_members_as_percent_of_their_mean_size": 0.0}}}, {"quantity": "the width of the film's window of self-limited growth up to 400 °C, in K (25 for each temperature in it)", "methods_and_checks": ["Our own mean-field simulations of thermal ALD on one face of the film, every 25 °C from 50 to 650 °C, with rate constants from plane-wave DFT: rev-vdW-DF2's structures and vibrations, and each functional's single points. Doses are 10 Pa of the precursor for 2 s and 100 Pa of each co-reactant for 10 s. optB88-vdW is close kin to rev-vdW-DF2, and RPBE has no dispersion, which can give a molecule a false barrier to landing. The model has only the film's own surface and buries free carbon only where a quantity says so, so it can miss the decomposition that ends a real window. It assumes that by-products never return, so that an uphill cycle can run, that a dose of Si or B limits itself, and that just one layer of a compound film can react in a cycle, and mixes freely. It also assumes that H and a co-reactant's own species don't crowd the precursor's, though in DFT's layers they do. Many windows rest on that, so a note gives rev-vdW-DF2's value with shared crowding where it differs. Each cycle has its own list of steps, whose choice can change a carbon-bearing precursor's growth hundreds of times, and decide whether there is any. A full layer can jam, since a step's products need their whole size in it, which can give a false lack of growth. Growth can be very sensitive to those sizes: making one residue 7% smaller cut one cycle's a hundredfold, and giving fragments that differ only in H their own sizes, in place of one, moved some onsets by over 200 K, in several functionals alike. Growth counts as the film's where it's near its composition, the precursor doesn't go on depositing with its residues, and no one foreign solid stays favoured, with over one atom a nm² of its foreign elements on the face, through all the doses (in unlimited growth, the precursor's) of the last cycle, or of most of the last ones where they swing. One usually is after some dose, so a real film may be impure. Growth doesn't count as self-limited where a longer dose of the precursor, or of a co-reactant with Al or Zn, was found to raise the deposit steeply, to several layers. All four functionals put every checked deposition from a halide, a carbonyl or RuO4 too far uphill, by about half of its enthalpy's mean size, so a lack of growth, or etching, may be false even where they agree. This model missed our pass mark against published processes (70% of each outcome right, and temperatures within 50 K, better than guessing their median and 75% in order). So did an earlier version, whose cases guided its changes. It ran at its own doses, on flat faces, and is fitted to no case, but wasn't built blind to any. Growth counted, self-limited or not, at any temperature that the paper tried, unless one foreign solid stayed favoured. The figures are rev-vdW-DF2's. Its new cases are too few for a pass. Of 6 processes that grew the metal, it grew it in 3, but all of those are just old cases with one more dose. In 6 that grew an oxide or a nitride, it grew no metal, but nothing else either. For 7 precursors, its temperatures of decomposition were a mean 219 K from the published ones (42% of the absolute temperature; +162 K with its sign), or 120 K (23%; +40 K) if their carbon can become graphite, against 85 K for guessing their median. Many of the published ones are only upper bounds, and one is disputed. On the old cases, which are no test of the changes, it grew the metal in 19 of the 24 that did (RPBE in 4, and rev-vdW-DF2 in 2 if every adsorbate crowds every other), and wrongly in 3 of the 11 that didn't. It was off by 78 K (16%; +58 K) in 18 lowest reported temperatures of growth, against 47 K for guessing, and by 267 K (50%; +255 K) in 8 of decomposition, or 126 K (24%; +37 K) with graphite, against 86 K. Temperatures outside 50 to 650 °C count as those ends, and without graphite 9 of the 15 precursors didn't decompose below 650 °C. Most of the processes that grew the metal burn the ligands of Ru, Rh or Ir, and none confirms the model's growth from a chloride, or of a silicide or an aluminide. The model also missed our pass mark on published processes for Co, Cu, Ni, Pt, W and four nitrides, with no silicide or aluminide among them. They were listed beforehand, but the model was then changed after runs on closely related cycles, and a few weren't calculated. In rev-vdW-DF2 it grew the metal in 13 of 15 that did (7 if every adsorbate crowds every other, and 4 in RPBE), though two of those were only a Cu precursor's own decomposition. The count stayed at 13 until more of nitrogen's steps were added, which made it 14, but that came after these results had been seen, so the gain is no test. It grew the metal in just 2 of 12 more that had been set aside as poorer tests. It grew a conducting nitride in 2 of 10 that did, and only from 450 °C. Of 28 that gave an oxide, another nitride or nothing, it wrongly grew the conductor in 11 (4 with that crowding), and nothing in 14. With O₂ or O₃ as the only co-reactant, all 12 processes of Co, Cu, Ni and W really gave oxides, but it gave the metal in 7. It was off by a mean 122 K (23% of the absolute temperature; +89 K with its sign) in 11 lowest reported temperatures of growth, most of all on the nitrides, against 79 K for guessing their median. In 11 temperatures of decomposition, many only bounds and none on Cu or Ni, it was off by 264 K (51%; +264 K), or 135 K (26%; +84 K) with graphite, against 66 K. Those figures count as 650 °C the 2 that didn't grow below that, and the 7 that didn't decompose (1 with graphite)."], "members": [{"member": "Al₃Ti(110)", "note": "The precursor's carbon has no sink in the model's main runs, so any that stays shuts the face, and limits the growth by assumption. A lack of deposition by the precursor alone, or a window's upper end, is therefore no sign that it's stable. In the other limit, if its carbon can also become graphite with no barrier, which may be too easy, the precursor alone still stops up to 650 °C in rev-vdW-DF2. Other residues, or fragments that don't reach bare C, can still shut the face, so that is no sign of stability either. Near or below the simulated amounts of C* and N*, DFT's layers rebuild the face or react, so their saturation is unsure, and a real face may go on reacting.", "rev-vdW-DF2": 0.0, "r²SCAN+rVV10": 0.0, "optB88-vdW": 0.0, "RPBE": 0.0}, {"member": "γ-TiAl(110)", "note": "The precursor's carbon has no sink in the model's main runs, so any that stays shuts the face, and limits the growth by assumption. A lack of deposition by the precursor alone, or a window's upper end, is therefore no sign that it's stable. In the other limit, if its carbon can also become graphite with no barrier, which may be too easy, the precursor alone still stops up to 650 °C in rev-vdW-DF2. Other residues, or fragments that don't reach bare C, can still shut the face, so that is no sign of stability either. Near or below the simulated amounts of C* and N*, DFT's layers rebuild the face or react, so their saturation is unsure, and a real face may go on reacting.", "rev-vdW-DF2": 0.0, "r²SCAN+rVV10": 0.0, "optB88-vdW": 0.0, "RPBE": 0.0}], "agreement": {"margin": 25.0, "all methods but RPBE": {"on_each_member's_sign": {"agree": 0, "disagree": 0, "too_close_to_tell": 2}, "on_each_pair's_order": {"agree": 0, "disagree": 0, "too_close_to_tell": 1}}, "all methods": {"on_each_member's_sign": {"agree": 0, "disagree": 0, "too_close_to_tell": 2}, "on_each_pair's_order": {"agree": 0, "disagree": 0, "too_close_to_tell": 1}}, "r²SCAN+rVV10 against rev-vdW-DF2": {"on_each_member's_sign": {"agree": 0, "disagree": 0, "too_close_to_tell": 2}, "on_each_pair's_order": {"agree": 0, "disagree": 0, "too_close_to_tell": 1}, "mean_difference": 0.0, "mean_absolute_difference_as_percent_of_the_mean_size": null, "mean_absolute_difference_in_changes_between_members_as_percent_of_their_mean_size": null}, "optB88-vdW against rev-vdW-DF2": {"on_each_member's_sign": {"agree": 0, "disagree": 0, "too_close_to_tell": 2}, "on_each_pair's_order": {"agree": 0, "disagree": 0, "too_close_to_tell": 1}, "mean_difference": 0.0, "mean_absolute_difference_as_percent_of_the_mean_size": null, "mean_absolute_difference_in_changes_between_members_as_percent_of_their_mean_size": null}, "RPBE against rev-vdW-DF2": {"on_each_member's_sign": {"agree": 0, "disagree": 0, "too_close_to_tell": 2}, "on_each_pair's_order": {"agree": 0, "disagree": 0, "too_close_to_tell": 1}, "mean_difference": 0.0, "mean_absolute_difference_as_percent_of_the_mean_size": null, "mean_absolute_difference_in_changes_between_members_as_percent_of_their_mean_size": null}}}]}